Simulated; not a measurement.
{"series": "Pairs of a vacancy of In with a defect on a site of In in bixbyite In2O3, at the charge 0", "what_changes": "the partner", "about": "These values are gathered from the members' own records, and the series may have further members that aren't given here. A pair of members is compared in the methods that have both. The methods disagree on it if two put it in opposite orders, each by more than any stated margin, and it's otherwise too close to tell if one is within that margin. Signs are counted likewise. A percentage is null where the mean size is within the margin. Agreement between methods doesn't show that they're right.", "quantities": [{"quantity": "the relaxation volume, in Å³", "methods_and_checks": ["Plane-wave PAW DFT, from supercells' stresses, with each method on its own lattice. Against measurements, and as a share of their mean size, HSE06 missed the volumes of 12 dopants in Si, Ge, GaAs and diamond by 20% on average, the pressure shifts of 16 levels in Si, Ge, GaAs and InP by 19%, and the traceless dipoles of 6 defects in Si and diamond by 26%, with every clear sign right. Most of those levels' shifts are largely the band's own. No other host was checked, and so no oxide or nitride."], "members": [{"member": "Ga on a site of In", "HSE06": -5.4, "DD-r²SCAN": -5.9, "r²SCAN": -6.7}, {"member": "Mg on a site of In", "HSE06": 0.8, "DD-r²SCAN": 0.3, "r²SCAN": -1.0}, {"member": "Mo on a site of In", "HSE06": 0.1, "DD-r²SCAN": -0.2, "r²SCAN": -0.8}, {"member": "W on a site of In", "HSE06": 0.3, "DD-r²SCAN": 0.0, "r²SCAN": -0.7}], "agreement": {"margin": 0.7, "all methods": {"on_each_member's_sign": {"agree": 1, "disagree": 1, "too_close_to_tell": 2}, "on_each_pair's_order": {"agree": 3, "disagree": 0, "too_close_to_tell": 3}}, "DD-r²SCAN against HSE06": {"on_each_member's_sign": {"agree": 1, "disagree": 0, "too_close_to_tell": 3}, "on_each_pair's_order": {"agree": 3, "disagree": 0, "too_close_to_tell": 3}, "mean_difference": -0.4, "mean_absolute_difference_as_percent_of_the_mean_size": 24.2, "mean_absolute_difference_in_changes_between_members_as_percent_of_their_mean_size": 4.3}, "r²SCAN against HSE06": {"on_each_member's_sign": {"agree": 1, "disagree": 1, "too_close_to_tell": 2}, "on_each_pair's_order": {"agree": 3, "disagree": 0, "too_close_to_tell": 3}, "mean_difference": -1.25, "mean_absolute_difference_as_percent_of_the_mean_size": 75.8, "mean_absolute_difference_in_changes_between_members_as_percent_of_their_mean_size": 16.0}}}]}